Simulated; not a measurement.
{"series": "Pairs of N on a site of O with a defect on a site of O in β-Ga2O3, at the charge +1", "what_changes": "the partner", "about": "These values are gathered from the members' own records, and the series may have further members that aren't given here. A pair of members is compared in the methods that have both. The methods disagree on it if two put it in opposite orders, each by more than any stated margin, and it's otherwise too close to tell if one is within that margin. Signs are counted likewise. A percentage is null where the mean size is within the margin. Agreement between methods doesn't show that they're right.", "quantities": [{"quantity": "the relaxation volume with the Fermi level tied to the conduction band's edge, in Å³", "methods_and_checks": ["Plane-wave PAW DFT, from supercells' stresses, with each method on its own lattice. Against measurements, and as a share of their mean size, HSE06 missed the volumes of 12 dopants in Si, Ge, GaAs and diamond by 20% on average, the pressure shifts of 16 levels in Si, Ge, GaAs and InP by 19%, and the traceless dipoles of 6 defects in Si and diamond by 26%, with every clear sign right. Most of those levels' shifts are largely the band's own. No other host was checked, and so no oxide or nitride."], "members": [{"member": "C on a site of O", "HSE06": 13.7, "DD-r²SCAN": 13.2, "r²SCAN": 13.3}, {"member": "Cl on a site of O", "HSE06": 19.4, "DD-r²SCAN": 19.1, "r²SCAN": 19.1}, {"member": "F on a site of O", "HSE06": 11.1, "DD-r²SCAN": 10.7, "r²SCAN": 10.5}, {"member": "S on a site of O", "HSE06": 19.9, "DD-r²SCAN": 19.6, "r²SCAN": 19.7}, {"member": "a vacancy of O", "HSE06": 14.7, "DD-r²SCAN": 14.2, "r²SCAN": 14.1}], "agreement": {"margin": 0.7, "all methods": {"on_each_member's_sign": {"agree": 5, "disagree": 0}, "on_each_pair's_order": {"agree": 9, "disagree": 0, "too_close_to_tell": 1}}, "DD-r²SCAN against HSE06": {"on_each_member's_sign": {"agree": 5, "disagree": 0}, "on_each_pair's_order": {"agree": 9, "disagree": 0, "too_close_to_tell": 1}, "mean_difference": -0.4, "mean_absolute_difference_as_percent_of_the_mean_size": 2.5, "mean_absolute_difference_in_changes_between_members_as_percent_of_their_mean_size": 2.6}, "r²SCAN against HSE06": {"on_each_member's_sign": {"agree": 5, "disagree": 0}, "on_each_pair's_order": {"agree": 9, "disagree": 0, "too_close_to_tell": 1}, "mean_difference": -0.42, "mean_absolute_difference_as_percent_of_the_mean_size": 2.7, "mean_absolute_difference_in_changes_between_members_as_percent_of_their_mean_size": 4.7}}}]}